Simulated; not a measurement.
{"property": "local vibrational modes of a defect", "host": "α-Al₂O₃", "formula": "Al2O3", "defect": "C on a site of O paired with an interstitial H", "symbol": "C_O–H_i", "charge": "0", "space_group_of_the_host": "R-3c", "series": ["Local modes of an interstitial H paired with another defect, in α-Al₂O₃", "Local modes of C_O–H_i in α-Al₂O₃, by charge", "Local modes of C_O–H_i(0) across hosts"], "method": "Every value is calculated by DFT, and not measured, in the plane-wave PAW program VASP 6.6.1, and is in the meta-GGA r²SCAN unless it's under another method's name. The cell has 80 sites, on the lattice of r²SCAN in our DFT code, with one mean-value k-point, a cutoff of 500 eV and the PAW files Al, C_GW_new, H_GW and O_GW_new. Each run began with a rough one in PBEsol. The form and spin that it starts from were the lowest at this charge in HSE06, in a search of many sites, shapes and spins in our DFT code, on an earlier build, in which this charge is stable for some Fermi levels. That leaves out states whose carrier spreads into the host's bands. Such a search misses a lower form in about 4% of cases. r²SCAN relaxed that start, and moved each light atom (H#1 and C#2) by ±0.02 Å along three axes. The other force constants began as the perfect supercell's in r²SCAN, with guessed springs for new bonds. Those that a local mode needs were then calculated, by further moves along it, until at least 95% of it lay along calculated moves. That analysis is by our own code. To compare methods, the screened hybrid HSE06 and the GGAs PBEsol and RPBE were each set to relax the defect in that cell, and to move it there along the highest of those modes, up to three (only the highest of a degenerate set), allowing for a small change in their shape. All keep that one lattice. Each method's own would change its values. A stretch's anharmonic levels solve Schrödinger's equation on r²SCAN's curve along that mode alone. That leaves out its coupling to bends, rotation and the neighbours' own motion, which matters most for H between two atoms or in a strong hydrogen bond. There is no dispersion term, spin–orbit coupling, temperature or zero-point expansion of the lattice.", "lab_check": "For modes of H, r²SCAN passed a check against 43 measured lines, mostly stretches, in Si, Ge, III–V and II–VI compounds and oxides. Taking the anharmonic fundamental where one is given, it was 3.3% off on average and 12% at worst, and its changes between defects in one host were 15% off, with the right sign in all 61 that were over 3%. Ten of those stretches have only a harmonic value, which was 5% too high on average. With the same anharmonic shifts, HSE06 was about 4% off (mostly too high), PBEsol 6% (mostly too low) and RPBE 3%. For modes of heavier atoms, r²SCAN passed a check against 45 measured lines in semiconductors, with none in an oxide. It found no mode for one. Its harmonic values of the rest were 2.0% off on average and 9% at worst, and its changes between defects in one host were 8% off, with the right sign in 269 of the 270 that were over 3%. HSE06 was about 2% off, and PBEsol and RPBE 3 to 4% too low. Over both H and heavier atoms, 45 isotope shifts were 4.6% off. Most of the measured lines were read in abstracts, reviews and tables, and no mode in a gap of the host's bands was among them.", "known_error": "In 95 defects in oxides, nitrides and other crystals with wide gaps, a cell of about twice this size changed local modes by 0.5% on average and 2.6% at most, but for one that relaxed otherwise. A 2×2×2 k-mesh changed those of about 120 defects by 0.2% on average and 3% at most. Harder PAW files at 950 eV changed 115 defects' modes by 0.5% on average and 7% at most. Moving every atom changed three defects' by at most 0.2%. A mode near a band's edge can count as local in one cell and not in another, and one can be missed if it's weakly localised, above all in a gap, or if it lies mostly on a displaced neighbour. Under 1,000 cm⁻¹ HSE06's values, which come from its forces, are now and then rough. ", "definitions": "A local mode here lies outside the perfect crystal's phonon bands (over 1% above their top, or in a gap and 2.5% clear of them), and has at least 30% of its kinetic energy on the light atoms and their neighbours. The defect's other atoms may have modes of their own, which are given apart, and only where they were calculated and lie over 2% above the bands. The point group is that of the atoms within about 3 Å of the defect, to 0.05 Å. Modes that it makes degenerate are given as one, at their mean, since the cell's shape and its k-points can split them, and can lower the point group too. Wavenumbers are harmonic unless they're called anharmonic, and are for each element's commonest isotope. Whether a mode shows in infrared absorption or Raman scattering isn't calculated. A light atom's force constants and own wavenumbers are with every other atom held, along its three principal axes, and aren't lines of a spectrum. Its quartiles are those of the wavenumbers among which its kinetic energy along that axis is shared once all atoms move. Inside the host's bands these are rough, since they rest mostly on the perfect crystal's force constants, and are no sharp lines. A small v is a vacancy.", "structure_in_r²SCAN": {"shape": "One H lies between the sites, with 1 C at 1.08 Å, 2 Al at 1.85 to 2.12 Å and 2 O at 2.00 to 2.09 Å. One C lies on a 4-fold site of O, with 1 H at 1.08 Å and 4 Al at 1.95 to 2.08 Å. Those two atoms are 1.08 Å apart.", "point_group": "C1", "atoms_Å": {"H#1": "0.000 0.000 0.000", "C#2": "-0.172 -0.860 0.638", "Al#3": "0.656 0.611 1.623", "Al#4": "-1.905 -0.894 -0.274", "Al#5": "0.600 -2.157 1.981", "Al#6": "0.522 -2.282 -0.713"}, "largest_force_left_eV/Å": 0.008}, "electrons_in_r²SCAN": {"net_spin_μB": 1, "moments_in_the_atoms'_spheres_μB": {"C#2": 0.44}, "least_gap_within_one_spin_at_the_k_point_eV": 2.35, "energies_of_other_net_spins_above_it_unrelaxed_eV": {"3 μB": 7.34}}, "top_of_the_host's_phonon_bands_in_r²SCAN": "877 cm⁻¹, from the force constants of a perfect cell of 190 sites. Those lack the long-range field of the longest longitudinal optical waves, which may lie higher, or in a gap. Without that field a gap among the optical bands can also close, and a mode in it then isn't listed.", "local_modes": [{"r²SCAN_wavenumber_cm⁻¹": 3152, "degeneracy": 1, "lies": "259% above the host's phonon bands", "motion": "It mainly stretches C#2–H#1.", "shares_of_its_kinetic_energy": {"H#1": 0.93, "C#2": 0.07}, "moves_for_a_longest_of_1": {"H#1": "0.15 0.79 -0.60", "C#2": "-0.01 -0.06 0.05"}, "changes_of_bonds_with_those_moves": {"H#1–C#2": 1.08, "H#1–Al#3": 0.21}, "direction_of_H#1's_move": "53° from the c axis", "isotopes_in_r²SCAN": [{"change": "D in place of H at H#1", "wavenumber_cm⁻¹": 2309, "shift_cm⁻¹": -843.1, "ratio_of_H's_to_D's": 1.365}, {"change": "¹³C in place of ¹²C at C#2", "wavenumber_cm⁻¹": 3143, "shift_cm⁻¹": -8.5}], "anharmonic_in_r²SCAN": {"fundamental_cm⁻¹": 3038, "change_from_the_harmonic_%": -3.6, "first_overtone_cm⁻¹": 5963, "fundamental_with_D_cm⁻¹": 2248, "ratio_of_H's_to_D's": 1.352, "change_in_C#2–H#1_in_Å_and_energy_in_eV": ["-0.273 2.241", "-0.136 0.414", "0.000 0.000", "0.136 0.247", "0.273 0.785", "0.409 1.424"]}, "by_method_cm⁻¹": {"r²SCAN": 3152, "HSE06": 3158, "PBEsol": 3018, "RPBE": 3088}, "methods'_range_as_%_of_their_mean": 4.5}, {"r²SCAN_wavenumber_cm⁻¹": 1187, "degeneracy": 1, "lies": "35% above the host's phonon bands", "motion": "H#1 moves across its bond to C#2: a bend, or wag.", "shares_of_its_kinetic_energy": {"H#1": 0.94, "Al#3": 0.03}, "moves_for_a_longest_of_1": {"H#1": "-0.48 -0.48 -0.74"}, "changes_of_bonds_with_those_moves": {"H#1–Al#3": 1.01}, "direction_of_H#1's_move": "43° from the c axis", "isotopes_in_r²SCAN": [{"change": "D in place of H at H#1", "no_value": "It then mixes with other modes, or no longer counts as local."}], "by_method_cm⁻¹": {"r²SCAN": 1187, "HSE06": 1190, "PBEsol": 1134, "RPBE": 1159}, "methods'_range_as_%_of_their_mean": 4.8}], "light_atoms_in_r²SCAN": [{"atom": "H#1", "neighbours_Å": {"C#2": 1.084, "Al#3": 1.855}, "angle_between_them_°": 79, "principal_axes": [{"axis": "-0.15 -0.79 0.60", "force_constant_eV/Å²": 34.3, "own_wavenumber_cm⁻¹": 3043, "quartiles_cm⁻¹": [3150, 3150, 3150]}, {"axis": "0.48 0.47 0.74", "force_constant_eV/Å²": 5.0, "own_wavenumber_cm⁻¹": 1162, "quartiles_cm⁻¹": [1190, 1190, 1190]}, {"axis": "0.87 -0.40 -0.31", "force_constant_eV/Å²": 1.02, "own_wavenumber_cm⁻¹": 524, "quartiles_cm⁻¹": [420, 510, 590]}], "harmonic_zero_point_energy_saved_by_D_meV": 83}, {"atom": "C#2", "neighbours_Å": {"H#1": 1.084, "Al#3": 1.955, "Al#4": 1.959, "Al#5": 2.02, "Al#6": 2.081}, "principal_axes": [{"axis": "0.01 -0.82 0.57", "force_constant_eV/Å²": 45.0, "own_wavenumber_cm⁻¹": 1010, "quartiles_cm⁻¹": [450, 650, 710]}, {"axis": "0.55 0.48 0.68", "force_constant_eV/Å²": 27.6, "own_wavenumber_cm⁻¹": 791, "quartiles_cm⁻¹": [710, 880, 880]}, {"axis": "0.84 -0.31 -0.45", "force_constant_eV/Å²": 13.8, "own_wavenumber_cm⁻¹": 559, "quartiles_cm⁻¹": [430, 510, 660]}]}], "bonds_by_method_Å": {"H#1–C#2": {"r²SCAN": 1.084, "HSE06": 1.086, "PBEsol": 1.102, "RPBE": 1.092}}, "host_crystal": {"primitive_cell_Å": ["-4.7596 0.0000 0.0000", "2.3798 -4.1219 0.0000", "-2.3798 1.3740 4.3321"], "supercell_matrices": {"80 sites": [[-2, -2, 0], [-2, 0, 0], [0, 0, -2]]}}, "run_times": ["r²SCAN relaxation, force constants and local modes, in VASP, in the small cell (81 atoms): 2,333 s on 16 vCPUs (AMD EPYC).", "HSE06 relaxation and displacements, in VASP, in the small cell (81 atoms): 1,168 s on 32 vCPUs (Intel Xeon).", "PBEsol relaxation and displacements, in VASP, in the small cell (81 atoms): 334 s on 16 vCPUs (Intel Xeon).", "RPBE relaxation and displacements, in VASP, in the small cell (81 atoms): 578 s on 16 vCPUs (AMD EPYC).", "r²SCAN single point at another spin, in VASP, in the small cell (81 atoms): 116 s on 16 vCPUs (AMD EPYC)."]}